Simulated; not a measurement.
{"series": "Ordered monolayers: R–C≡CH → RCC* + ½ H₂; bare Pt(111); 3.75 molecules per nm²", "what_changes": "the tail", "about": "These values are gathered from the members' own records, and the series may have further members that aren't given here. A pair of members is compared in the methods that have both. The methods disagree on it if two put it in opposite orders, each by more than any stated margin, and it's otherwise too close to tell if one is within that margin. Signs are counted likewise. A percentage is null where the mean size is within the margin. Agreement between methods doesn't show that they're right.", "quantities": [{"quantity": "the energy of the equation, per molecule, in eV", "methods_and_checks": ["Plane-wave PAW DFT in VASP 6.6.1, at 0 K with no vibrations. rev-vdW-DF2 relaxed the structures, and r²SCAN+rVV10, optB88-vdW and BEEF-vdW are single points on those. These calculations missed our marks against measured monolayers, as their changes of work function are off by 69 to 87%, mostly too negative, and their energies are unchecked. A second, harder search of 55 random layers found a packing over 0.1 eV lower for 3 of them, by up to 0.3 eV (16%). It moved their changes of work function, which depend strongly on the packing, by about 0.14 eV (12%) on average, and by up to 1.6 eV."], "members": [{"member": "R = butyl", "rev-vdW-DF2": -1.54, "r²SCAN+rVV10": -1.79, "optB88-vdW": -1.47, "BEEF-vdW": -0.91}, {"member": "R = phenyl", "rev-vdW-DF2": -1.73, "r²SCAN+rVV10": -2.01, "optB88-vdW": -1.65, "BEEF-vdW": -1.15}, {"member": "R = octyl", "rev-vdW-DF2": -1.89, "r²SCAN+rVV10": -2.15, "optB88-vdW": -1.96, "BEEF-vdW": -1.22}, {"member": "R = 1H,1H,2H,2H-perfluorodecyl", "rev-vdW-DF2": -1.81, "r²SCAN+rVV10": -2.21, "optB88-vdW": -2.06, "BEEF-vdW": -1.49}, {"member": "R = dodecyl", "rev-vdW-DF2": -2.24, "r²SCAN+rVV10": -2.49, "optB88-vdW": -2.44, "BEEF-vdW": -1.54}, {"member": "R = octadecyl", "rev-vdW-DF2": -2.77, "r²SCAN+rVV10": -3.02, "optB88-vdW": -3.19, "BEEF-vdW": -1.95}], "agreement": {"margin": 0.1, "all methods": {"on_each_member's_sign": {"agree": 6, "disagree": 0}, "on_each_pair's_order": {"agree": 11, "disagree": 0, "too_close_to_tell": 4}}, "r²SCAN+rVV10 against rev-vdW-DF2": {"on_each_member's_sign": {"agree": 6, "disagree": 0}, "on_each_pair's_order": {"agree": 13, "disagree": 0, "too_close_to_tell": 2}, "mean_difference": -0.282, "mean_absolute_difference_as_percent_of_the_mean_size": 14.1, "mean_absolute_difference_in_changes_between_members_as_percent_of_their_mean_size": 11.0}, "optB88-vdW against rev-vdW-DF2": {"on_each_member's_sign": {"agree": 6, "disagree": 0}, "on_each_pair's_order": {"agree": 13, "disagree": 0, "too_close_to_tell": 2}, "mean_difference": -0.132, "mean_absolute_difference_as_percent_of_the_mean_size": 9.1, "mean_absolute_difference_in_changes_between_members_as_percent_of_their_mean_size": 46.3}, "BEEF-vdW against rev-vdW-DF2": {"on_each_member's_sign": {"agree": 6, "disagree": 0}, "on_each_pair's_order": {"agree": 11, "disagree": 0, "too_close_to_tell": 4}, "mean_difference": 0.62, "mean_absolute_difference_as_percent_of_the_mean_size": 31.1, "mean_absolute_difference_in_changes_between_members_as_percent_of_their_mean_size": 37.4}}}, {"quantity": "the change of work function, in eV", "methods_and_checks": ["Plane-wave PAW DFT in VASP 6.6.1, at 0 K with no vibrations. rev-vdW-DF2 relaxed the structures, and r²SCAN+rVV10, optB88-vdW and BEEF-vdW are single points on those. These calculations missed our marks against measured monolayers, as their changes of work function are off by 69 to 87%, mostly too negative, and their energies are unchecked. A second, harder search of 55 random layers found a packing over 0.1 eV lower for 3 of them, by up to 0.3 eV (16%). It moved their changes of work function, which depend strongly on the packing, by about 0.14 eV (12%) on average, and by up to 1.6 eV."], "members": [{"member": "R = butyl", "rev-vdW-DF2": -2.33, "r²SCAN+rVV10": -2.36, "optB88-vdW": -2.3, "BEEF-vdW": -2.17}, {"member": "R = phenyl", "rev-vdW-DF2": -2.43, "r²SCAN+rVV10": -2.45, "optB88-vdW": -2.4, "BEEF-vdW": -2.22}, {"member": "R = octyl", "rev-vdW-DF2": -2.35, "r²SCAN+rVV10": -2.37, "optB88-vdW": -2.32, "BEEF-vdW": -2.18}, {"member": "R = 1H,1H,2H,2H-perfluorodecyl", "rev-vdW-DF2": -0.5, "r²SCAN+rVV10": -0.52, "optB88-vdW": -0.45, "BEEF-vdW": -0.29}, {"member": "R = dodecyl", "rev-vdW-DF2": -2.36, "r²SCAN+rVV10": -2.38, "optB88-vdW": -2.33, "BEEF-vdW": -2.21}, {"member": "R = octadecyl", "rev-vdW-DF2": -2.35, "r²SCAN+rVV10": -2.36, "optB88-vdW": -2.31, "BEEF-vdW": -2.19}], "agreement": {"margin": 0.3, "all methods": {"on_each_member's_sign": {"agree": 5, "disagree": 0, "too_close_to_tell": 1}, "on_each_pair's_order": {"agree": 5, "disagree": 0, "too_close_to_tell": 10}}, "r²SCAN+rVV10 against rev-vdW-DF2": {"on_each_member's_sign": {"agree": 6, "disagree": 0}, "on_each_pair's_order": {"agree": 5, "disagree": 0, "too_close_to_tell": 10}, "mean_difference": -0.02, "mean_absolute_difference_as_percent_of_the_mean_size": 1.0, "mean_absolute_difference_in_changes_between_members_as_percent_of_their_mean_size": 1.0}, "optB88-vdW against rev-vdW-DF2": {"on_each_member's_sign": {"agree": 6, "disagree": 0}, "on_each_pair's_order": {"agree": 5, "disagree": 0, "too_close_to_tell": 10}, "mean_difference": 0.035, "mean_absolute_difference_as_percent_of_the_mean_size": 1.7, "mean_absolute_difference_in_changes_between_members_as_percent_of_their_mean_size": 1.3}, "BEEF-vdW against rev-vdW-DF2": {"on_each_member's_sign": {"agree": 5, "disagree": 0, "too_close_to_tell": 1}, "on_each_pair's_order": {"agree": 5, "disagree": 0, "too_close_to_tell": 10}, "mean_difference": 0.177, "mean_absolute_difference_as_percent_of_the_mean_size": 8.6, "mean_absolute_difference_in_changes_between_members_as_percent_of_their_mean_size": 4.7}}}]}